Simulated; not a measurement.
{"formula": "FrLuMnSe3", "space_group": "Cmcm", "property": "altermagnetism and spin splitting", "method": {"name": "r²SCAN+rVV10", "program": "dft", "known_error": "Its classing of a given order agreed with a second analysis for all 137 antiferromagnets in our tests, so it is as sure as the calculated order and structure."}, "notes": ["In the calculated order, spins are opposed in all of the Mn–Mn pairs at 4.11 Å and in none at 5.58 Å. The real crystal's pattern can be another.", "The values leave out spin–orbit coupling.", "The remaining notes are on the crystal's structure and ground state.", "Nearly all the compounds of Fr from which the hull is built are copies of like elements' compounds, so a missing competing phase is likelier than usual.", "Without a U, the gap in r²SCAN+rVV10 of a compound with moments on an open d shell can be several times too narrow.", "r²SCAN+rVV10 can choose the wrong magnetic order, or give one to a crystal that really has none."], "values": {"is_altermagnet": false, "largest_spin_moment_within_a_sphere_μB": 4.12}, "structure": {"cell": {"a": 4.109, "b": 16.135, "c": 10.84}, "sites": [["Fr", "4c", 0, 0.2598, 0.25], ["Lu", "4a", 0, 0, 0], ["Mn", "4c", 0, 0.5407, 0.25], ["Se", "4c", 0, 0.9487, 0.25], ["Se", "8f", 0, 0.3847, 0.5503]], "relaxed_in": "r²SCAN+rVV10", "starting_structure": "a guess, made by putting other elements into another crystal's structure, with its cell estimated from like compounds, by learned potentials and a fit to DFT's volumes"}, "ground_state": {"method": "r²SCAN+rVV10", "program": "dft", "energy_above_hull_meV_per_atom": 0, "magnetic_order": "antiferromagnetic"}, "notes_on_the_results": {"notes": ["It isn't an altermagnet, since a translation takes one spin's atoms to the other's, which makes the two spins' bands the same at every k-point. None of the orders that were searched is one."]}}